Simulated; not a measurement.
{"material": "Fm-3m VN(100) on P2₁/c ZrO₂(110)", "family": "metals on semiconductors and insulators", "design": {"substrate": "ZrO2", "film": "VN", "fit": 1}, "method": "One abrupt interface between two stoichiometric slabs in vacuum, at 0 K, with the film strained to the substrate. Indices are on the axes of each space group's standard setting. Each crystal was relaxed beforehand in r²SCAN+rVV10 in VASP. The learned potential PET-MAD ranked its faces and endings, and with D3 chose the arrangement, and but for magnetic metals and some other magnets set the film's thinning and inner displacements and each slab's far face, which DFT holds as they are. r²SCAN+rVV10 in our DFT code (PAW, 480 eV, dipole correction) relaxed up to 6 Å on each side of the interface, and the same atoms of each slab alone, for up to three pairs of endings. The values are those of the pair with the highest work of separation less the cost of its two cuts, which is the potential's less what the bare slabs gain in DFT. Band edges are those of the unstrained bulk crystals in HSE06, plus any spin–orbit shift from r²SCAN in VASP, lined up by the atoms' potentials in each slab's middle, and followed to the interface along any field there.", "check_against_measurements": {"summary": "The barriers were compared with published measurements on 249 pairs, whatever face was measured and with a pair's two barriers related by its measured gap, and were 0.45 eV off for electrons and 0.53 for holes (root mean square), with the largest misses on wide gaps. Their differences between two substrates under one metal beat predicting none, though for electrons only narrowly without the gaps of over 5 eV, but those between two metals on one substrate didn't: they were 0.44 eV off against 0.38, though 70% of those measured at 0.2 eV or more had the right sign. The works were compared with those of 62 pairs, mostly from liquid drops on ceramics or glass and then raised by 28% (the median by which the solid metals' calculated surface energies exceed their liquids' measured surface tensions), and were 0.76 J/m² too high on average, most of all on nitrides, SiC and diamond, and their differences were worse than predicting none (1.04 against 0.54 J/m²). The dipole is unchecked. Where two metals' barriers were calculated to differ by 0.65 eV or more, the measured difference was typically a third of that, so a ranking of metals is the calculation's, and may not hold in real contacts. The 25 electron barriers that were calculated at 0.6 eV or less, with 1.5 eV or more for holes, were 0.5 eV too low on average. About a fifth of the library was added after this comparison: most of its magnets, ordered alloys and semimetals, every crystal of over 24 atoms, and those with Pr, Nd or a noble gas. Eleven electron barriers with those metals, seven of them Cr's, were then 0.77 eV off, or 0.43 without Cr on BN, which was 2.2 eV too low. Three more were stopped unfinished.", "properties": {"electron barrier": {"bar": "missed, with an error in a change of substrate of 0.63 eV, against a bar of 0.40 and 1.31 for predicting no change", "least_change_taken_as_resolved": "0.65 eV"}, "hole barrier": {"bar": "missed, with an error in a change of substrate of 0.80 eV, against a bar of 0.40 and 1.71 for predicting no change", "least_change_taken_as_resolved": "0.8 eV"}}, "failed": {"a barrier's change between two metals on one substrate": "an error of 0.44 eV, against a bar of 0.40 and 0.38 for predicting no change", "work of separation": "an error in a change of 1.04 J/m², against a bar of 0.45 and 0.54 for predicting no change"}}, "known_limit": "Against measurements of liquid metals on crystals with a gap, this method's works of separation did worse than predicting no change. They are those of ideal, clean faces, and can be many times the measured ones, above all on diamond, SiC and nitrides.", "warnings": ["VN is taken to have no magnetic order, and so has no spin here, whether or not r²SCAN would give it a moment.", "Nothing tests how far the two crystals would react in time, or whether this interface could be grown. Other faces, endings or oxygen contents can give very different values."], "substrate": {"formula": "ZrO2", "space_group": "P2_1/c", "lattice_lengths_A": [5.141, 5.22, 5.318], "face": "(110)", "cells_in_the_ending": 1, "outer_planes_before_relaxing": "ZrO₃, Zr at 0.5 Å, O at 0.8 Å, O at 1.5 Å", "on_the_relaxed_bare_face": "each element's outermost atom lies at a depth of 0.0 Å for O and 0.4 Å for Zr", "hse06_gap_eV": 5.2, "r2scan_rvv10_gap_without_spin_orbit_coupling_eV": 4.13, "spin_orbit_coupling_included": true, "bare_ionisation_energy_eV": 6.92, "bare_electron_affinity_eV": 1.71}, "film": {"formula": "VN", "space_group": "Fm-3m", "lattice_lengths_A": [4.099, 4.099, 4.099], "face": "(100)", "cells_in_the_ending": 1, "outer_planes_before_relaxing": "VN, VN at 2.0 Å", "on_the_relaxed_bare_face": "each element's outermost atom lies at a depth of 0.0 Å for N and 0.3 Å for V", "note": "The lattice lengths are the unstrained crystal's, and the bare levels the strained film's.", "bare_work_function_eV": 3.66}, "fit": "9 cells of VN(100) on 2 of ZrO₂(110), with [011] along [1-11], in 77.4 Å² and 228 atoms; the film is strained by +4.2% and −1.7% in the plane and −0.5% along its normal", "values": {"electron_barrier_eV": 1.51, "hole_barrier_eV": 3.69, "work_of_separation_J_per_m2": 1.56, "shortest_distance_across_A": 1.97, "interface_dipole_eV": 0.43}, "standard_errors": {}, "definitions": {"electron_barrier_eV": "The substrate's conduction edge less the Fermi level.", "hole_barrier_eV": "The Fermi level less the substrate's valence edge.", "work_of_separation_J_per_m2": "The energy to part the interface into two relaxed slabs, with the film still strained.", "shortest_distance_across_A": "The shortest distance between an atom of the substrate and one of the film.", "interface_dipole_eV": "How far joining raises the film's levels against the substrate's, from where a common vacuum level puts them."}, "search": ["the learned potential PET-MAD, with D3's dispersion, relaxed 32 placings, and has a work of separation of 1.64 J/m² for this one", "ZrO₂ ends, before relaxing and in one cell of its face, in ZrO₃, Zr at 0.5 Å, O at 0.8 Å, O at 1.5 Å", "VN ends, before relaxing and in one cell of its face, in VN, VN at 2.0 Å"], "other_endings": [], "bonding": "shortest distance across 1.97 Å (V–O, the film's atom first); contacts within 1.17 times their covalent radii and 0.7 Å of both atoms' shortest: V–O 9.0 per nm² at 1.97–2.47 Å, N–Zr 6.5 per nm² at 2.25–2.68 Å, V–Zr 1.3 per nm² at 2.95 Å", "structure": {"cell_A": [[4.488, 7.28, 0.0], [-6.149, 7.28, 0.0], [0.0, 0.0, 43.2]], "symbols": "O O O Zr Zr O O Zr Zr O O O O O O Zr Zr O O Zr Zr O O O O O O Zr Zr O O Zr Zr O O O O O O Zr Zr O O Zr Zr O O O O O O Zr Zr O O Zr Zr O O O O O O Zr Zr O O Zr Zr O O O O O O Zr Zr O O Zr Zr O O O O O O Zr Zr O O Zr Zr O O O O O O Zr Zr O O Zr Zr O O O O O O Zr Zr O O Zr Zr O O O V N V N V N V N V N V N V N V N V N V N V N V N V N V N V N V N V N V N V N V N V N V N V N V N V N V N V N V N V N V N V N V N V N V N V N V N V N V N V N V N V N V N V N V N V N V N V N V N V N V N V N V N V N V N", "substrate_atoms": 120, "positions_from_the_learned_potential_A": [[-3.37, 11.45, 7.18], [0.26, 4.27, 7.23], [3.08, 7.17, 7.31], [1.43, 2.59, 7.55], [1.54, 5.93, 7.68], [-4.84, 7.77, 7.51], [-1.07, 9.55, 8.67], [-2.04, 11.36, 8.81], [-1.21, 7.5, 8.96], [-3.71, 9.99, 9.2], [0.06, 5.82, 9.27], [2.69, 5.72, 9.38], [-2.41, 7.93, 10.73], [-5.06, 8.02, 10.81], [-2.05, 10.92, 10.9], [1.44, 6.25, 11.04], [-3.78, 9.68, 11.25], [1.44, 4.22, 11.49], [-0.31, 5.97, 12.22], [-1.19, 7.79, 12.52], [-0.3, 3.96, 12.72], [2.35, 6.59, 12.82], [0.93, 2.19, 12.93], [-2.56, 9.52, 12.98], [-2.42, 11.7, 14.38], [1.07, 4.47, 14.43], [-1.19, 7.35, 14.54], [-3.85, 9.97, 14.65], [2.35, 6.15, 14.84], [-3.85, 7.97, 15.15], [0.53, 2.43, 15.85], [-0.36, 4.26, 16.16], [-5.62, 7.71, 16.36], [-2.96, 10.33, 16.46], [0.93, 5.93, 16.57], [3.59, 5.98, 16.62], [-1.59, 8.16, 18.02], [-4.25, 8.22, 18.07], [-0.36, 3.81, 18.18], [2.3, 6.44, 18.28], [-2.96, 9.89, 18.48], [2.3, 4.44, 18.79], [0.52, 6.17, 19.45], [-5.68, 8.0, 19.78], [0.53, 4.2, 19.96], [3.12, 6.86, 20.17], [-4.39, 9.69, 20.22], [-1.71, 9.73, 20.28], [-1.6, 11.96, 21.59], [1.9, 4.67, 21.66], [-5.73, 7.58, 21.79], [-3.02, 10.23, 21.88], [3.13, 6.42, 22.18], [-3.06, 8.18, 22.24], [1.45, 2.52, 23.15], [0.62, 4.29, 23.42], [-4.63, 7.79, 23.51], [-2.58, 11.22, 23.75], [1.39, 6.14, 23.77], [-1.66, 13.72, 23.88], [-2.54, 4.17, 7.18], [-0.57, 11.55, 7.23], [-2.24, 7.17, 7.31], [0.6, 9.86, 7.55], [-3.78, 5.93, 7.68], [0.47, 7.77, 7.51], [-0.24, 2.27, 8.67], [-1.21, 4.09, 8.81], [4.11, 7.5, 8.96], [1.6, 9.99, 9.2], [-0.77, 13.1, 9.27], [-2.62, 5.72, 9.38], [2.91, 7.93, 10.73], [0.26, 8.02, 10.81], [-1.22, 3.64, 10.9], [-3.87, 6.25, 11.04], [1.54, 9.68, 11.25], [0.61, 11.5, 11.49], [-1.14, 13.25, 12.22], [-0.36, 0.51, 12.52], [-1.14, 11.24, 12.72], [-2.96, 6.59, 12.82], [0.1, 9.46, 12.93], [-1.73, 2.24, 12.98], [-1.59, 4.42, 14.38], [0.24, 11.75, 14.43], [4.13, 7.35, 14.54], [1.47, 9.97, 14.65], [-2.96, 6.15, 14.84], [1.47, 7.97, 15.15], [-0.31, 9.71, 15.85], [-1.19, 11.53, 16.16], [-0.3, 7.71, 16.36], [-2.13, 3.06, 16.46], [-4.39, 5.93, 16.57], [-1.73, 5.98, 16.62], [3.73, 8.16, 18.02], [1.07, 8.22, 18.07], [-1.19, 11.09, 18.18], [-3.02, 6.44, 18.28], [-2.13, 2.61, 18.48], [-3.02, 4.44, 18.79], [-4.79, 6.18, 19.52], [-0.35, 8.01, 19.75], [-0.28, 11.43, 19.97], [-2.13, 6.77, 20.09], [0.96, 9.63, 20.25], [-0.89, 2.51, 20.31], [-0.71, 4.69, 21.73], [-3.41, 4.51, 21.7], [-0.31, 7.49, 21.73], [-2.08, 2.95, 21.94], [-2.1, 6.34, 22.09], [2.26, 8.28, 22.57], [0.16, 9.98, 23.68], [-0.56, 11.84, 23.43], [0.38, 7.96, 23.57], [-1.16, 3.37, 23.8], [-3.55, 5.93, 23.67], [-1.41, 7.17, 23.93], [-2.13, 9.47, 35.79], [-1.6, 7.45, 36.02], [-4.15, 9.06, 33.99], [-2.12, 9.46, 33.9], [-2.13, 9.46, 31.88], [-4.15, 9.06, 31.88], [-4.14, 9.27, 29.95], [-2.17, 9.45, 29.84], [-2.14, 9.68, 27.77], [-4.21, 9.15, 27.85], [-4.15, 9.33, 25.99], [-2.16, 9.46, 25.78], [0.42, 7.85, 35.79], [0.95, 5.83, 36.02], [-1.6, 7.44, 33.99], [0.43, 7.85, 33.9], [0.42, 7.85, 31.88], [-1.61, 7.44, 31.88], [-1.69, 7.33, 29.87], [0.34, 7.92, 29.88], [0.26, 7.73, 27.84], [-1.71, 7.56, 27.85], [-1.76, 7.33, 25.83], [0.4, 7.9, 25.82], [2.96, 6.23, 35.79], [-2.65, 11.49, 36.02], [0.95, 5.83, 33.99], [2.97, 6.23, 33.9], [2.97, 6.23, 31.88], [0.94, 5.82, 31.88], [0.73, 5.96, 29.92], [2.86, 6.26, 29.91], [3.01, 6.37, 27.91], [0.91, 5.85, 27.9], [0.96, 5.94, 25.93], [2.84, 6.27, 25.93], [-0.64, 11.89, 35.79], [-0.11, 9.87, 36.02], [-2.65, 11.49, 33.99], [-0.63, 11.89, 33.9], [-0.64, 11.89, 31.88], [-2.66, 11.49, 31.88], [-2.8, 11.44, 29.9], [-0.72, 11.98, 29.84], [-0.71, 11.8, 27.75], [-2.74, 11.6, 27.83], [-2.79, 11.33, 25.76], [-0.68, 11.94, 25.73], [1.91, 10.28, 35.79], [2.44, 8.26, 36.02], [-0.1, 9.87, 33.99], [1.92, 10.27, 33.9], [1.91, 10.27, 31.88], [-0.11, 9.87, 31.88], [-0.3, 10.04, 29.9], [1.77, 10.37, 29.88], [1.98, 10.24, 27.87], [-0.12, 9.86, 27.88], [-0.23, 10.0, 25.94], [1.77, 10.29, 25.92], [-0.03, 1.38, 35.79], [-1.16, 13.92, 36.02], [2.45, 8.25, 33.99], [-0.02, 1.38, 33.9], [-0.03, 1.38, 31.88], [2.44, 8.25, 31.88], [2.4, 8.45, 29.95], [-0.04, 1.41, 29.83], [-0.11, 1.39, 27.74], [2.33, 8.28, 27.93], [2.43, 8.3, 26.06], [-0.09, 1.42, 25.65], [-3.63, 7.04, 35.79], [-3.1, 5.02, 36.02], [-1.15, 13.91, 33.99], [-3.62, 7.04, 33.9], [-3.63, 7.04, 31.88], [-1.16, 13.91, 31.88], [-1.3, 14.01, 29.89], [-3.73, 7.14, 29.85], [-3.61, 7.06, 27.76], [-1.17, 13.94, 27.85], [-1.52, 14.06, 25.92], [-3.83, 7.27, 25.77], [-1.08, 5.42, 35.79], [-0.55, 3.4, 36.02], [-3.09, 5.02, 33.99], [-1.07, 5.42, 33.9], [-1.08, 5.42, 31.88], [-3.1, 5.02, 31.88], [-3.17, 5.23, 29.92], [-1.14, 5.37, 29.84], [-1.14, 5.58, 27.76], [-3.16, 5.05, 27.84], [-3.16, 5.38, 25.9], [-1.14, 5.4, 25.81], [1.47, 3.81, 35.79], [-4.15, 9.06, 36.02], [-0.55, 3.4, 33.99], [1.48, 3.8, 33.9], [1.47, 3.8, 31.88], [-0.55, 3.4, 31.88], [-0.7, 3.3, 29.89], [1.35, 3.87, 29.84], [1.42, 3.89, 27.7], [-0.6, 3.45, 27.81], [-0.85, 3.22, 25.82], [1.28, 3.9, 25.64]], "relaxed_positions_A": [[-3.37, 11.45, 7.18], [0.26, 4.27, 7.23], [3.08, 7.17, 7.31], [1.43, 2.59, 7.55], [1.54, 5.93, 7.68], [-4.84, 7.77, 7.51], [-1.07, 9.55, 8.67], [-2.04, 11.36, 8.81], [-1.21, 7.5, 8.96], [-3.71, 9.99, 9.2], [0.06, 5.82, 9.27], [2.69, 5.72, 9.38], [-2.41, 7.93, 10.73], [-5.06, 8.02, 10.81], [-2.05, 10.92, 10.9], [1.44, 6.25, 11.04], [-3.78, 9.68, 11.25], [1.44, 4.22, 11.49], [-0.31, 5.97, 12.22], [-1.19, 7.79, 12.52], [-0.3, 3.96, 12.72], [2.35, 6.59, 12.82], [0.93, 2.19, 12.93], [-2.56, 9.52, 12.98], [-2.42, 11.7, 14.38], [1.07, 4.47, 14.43], [-1.19, 7.35, 14.54], [-3.85, 9.97, 14.65], [2.35, 6.15, 14.84], [-3.85, 7.97, 15.15], [0.53, 2.43, 15.85], [-0.36, 4.26, 16.16], [-5.62, 7.71, 16.36], [-2.96, 10.33, 16.46], [0.93, 5.93, 16.57], [3.59, 5.98, 16.62], [-1.59, 8.16, 18.02], [-4.25, 8.22, 18.07], [-0.36, 3.81, 18.18], [2.3, 6.44, 18.28], [-2.96, 9.89, 18.48], [2.3, 4.44, 18.79], [0.49, 6.16, 19.42], [-5.68, 7.99, 19.81], [0.53, 4.2, 19.99], [3.11, 6.85, 20.15], [-4.39, 9.69, 20.2], [-1.71, 9.74, 20.27], [-1.59, 11.95, 21.6], [1.89, 4.69, 21.66], [-5.74, 7.57, 21.78], [-3.03, 10.22, 21.9], [3.13, 6.41, 22.19], [-3.04, 8.2, 22.29], [1.4, 2.52, 23.07], [0.6, 4.29, 23.44], [-4.67, 7.8, 23.55], [-2.56, 11.17, 23.76], [1.43, 6.12, 23.8], [-1.67, 13.69, 23.87], [-2.54, 4.17, 7.18], [-0.57, 11.55, 7.23], [-2.24, 7.17, 7.31], [0.6, 9.86, 7.55], [-3.78, 5.93, 7.68], [0.47, 7.77, 7.51], [-0.24, 2.27, 8.67], [-1.21, 4.09, 8.81], [4.11, 7.5, 8.96], [1.6, 9.99, 9.2], [-0.77, 13.1, 9.27], [-2.62, 5.72, 9.38], [2.91, 7.93, 10.73], [0.26, 8.02, 10.81], [-1.22, 3.64, 10.9], [-3.87, 6.25, 11.04], [1.54, 9.68, 11.25], [0.61, 11.5, 11.49], [-1.14, 13.25, 12.22], [-0.36, 0.51, 12.52], [-1.14, 11.24, 12.72], [-2.96, 6.59, 12.82], [0.1, 9.46, 12.93], [-1.73, 2.24, 12.98], [-1.59, 4.42, 14.38], [0.24, 11.75, 14.43], [4.13, 7.35, 14.54], [1.47, 9.97, 14.65], [-2.96, 6.15, 14.84], [1.47, 7.97, 15.15], [-0.31, 9.71, 15.85], [-1.19, 11.53, 16.16], [-0.3, 7.71, 16.36], [-2.13, 3.06, 16.46], [-4.39, 5.93, 16.57], [-1.73, 5.98, 16.62], [3.73, 8.16, 18.02], [1.07, 8.22, 18.07], [-1.19, 11.09, 18.18], [-3.02, 6.44, 18.28], [-2.13, 2.61, 18.48], [-3.02, 4.44, 18.79], [-4.81, 6.17, 19.49], [-0.35, 8.0, 19.78], [-0.28, 11.43, 20.0], [-2.16, 6.8, 20.09], [0.96, 9.63, 20.22], [-0.9, 2.51, 20.31], [-0.72, 4.68, 21.73], [-3.4, 4.5, 21.69], [-0.31, 7.49, 21.73], [-2.09, 2.94, 21.97], [-2.12, 6.35, 22.1], [2.26, 8.25, 22.56], [0.23, 9.96, 23.64], [-0.55, 11.82, 23.45], [0.4, 7.93, 23.6], [-1.15, 3.32, 23.79], [-3.59, 5.96, 23.6], [-1.36, 7.06, 23.93], [-2.13, 9.48, 35.85], [-1.6, 7.46, 36.08], [-4.14, 9.07, 34.05], [-2.12, 9.48, 33.95], [-2.13, 9.48, 31.93], [-4.15, 9.07, 31.93], [-4.05, 9.28, 29.97], [-2.11, 9.46, 29.88], [-2.02, 9.66, 27.78], [-4.15, 9.13, 27.87], [-4.02, 9.31, 26.0], [-2.06, 9.44, 25.79], [0.42, 7.86, 35.85], [0.95, 5.84, 36.08], [-1.59, 7.46, 34.05], [0.43, 7.86, 33.95], [0.42, 7.86, 31.93], [-1.6, 7.46, 31.93], [-1.64, 7.31, 29.91], [0.4, 7.86, 29.91], [0.3, 7.67, 27.85], [-1.69, 7.5, 27.89], [-1.66, 7.27, 25.87], [0.45, 7.86, 25.84], [2.97, 6.25, 35.85], [-2.65, 11.5, 36.08], [0.95, 5.84, 34.05], [2.98, 6.24, 33.95], [2.97, 6.24, 31.93], [0.95, 5.84, 31.93], [0.85, 5.82, 29.99], [2.94, 6.26, 29.95], [3.16, 6.35, 27.94], [1.01, 5.83, 27.91], [1.0, 5.86, 25.93], [2.9, 6.26, 25.97], [-0.63, 11.91, 35.85], [-0.1, 9.89, 36.08], [-2.65, 11.5, 34.05], [-0.62, 11.9, 33.95], [-0.63, 11.9, 31.93], [-2.65, 11.5, 31.93], [-2.71, 11.46, 29.92], [-0.62, 11.93, 29.86], [-0.65, 11.71, 27.69], [-2.71, 11.57, 27.86], [-2.76, 11.34, 25.81], [-0.61, 11.94, 25.72], [1.92, 10.29, 35.85], [2.45, 8.27, 36.08], [-0.1, 9.88, 34.05], [1.93, 10.29, 33.95], [1.92, 10.29, 31.93], [-0.11, 9.88, 31.93], [-0.22, 10.0, 29.99], [1.81, 10.36, 29.94], [1.95, 10.27, 27.91], [-0.04, 9.78, 27.92], [-0.11, 9.99, 25.94], [1.83, 10.3, 25.93], [-0.02, 1.39, 35.85], [-1.15, 13.93, 36.08], [2.45, 8.27, 34.05], [-0.01, 1.39, 33.95], [-0.02, 1.39, 31.93], [2.44, 8.26, 31.93], [2.5, 8.44, 29.93], [0.05, 1.33, 29.87], [0.01, 1.26, 27.76], [2.4, 8.25, 27.94], [2.5, 8.32, 26.08], [0.05, 1.36, 25.66], [-3.62, 7.06, 35.85], [-3.09, 5.03, 36.08], [-1.15, 13.93, 34.05], [-3.61, 7.05, 33.95], [-3.62, 7.05, 31.93], [-1.16, 13.93, 31.93], [-1.11, 13.86, 29.98], [-3.66, 7.15, 29.88], [-3.67, 7.09, 27.72], [-1.06, 13.84, 27.89], [-1.41, 13.98, 25.92], [-3.74, 7.26, 25.73], [-1.08, 5.44, 35.85], [-0.54, 3.42, 36.08], [-3.09, 5.03, 34.05], [-1.07, 5.43, 33.95], [-1.07, 5.43, 31.93], [-3.1, 5.03, 31.93], [-3.04, 5.24, 29.96], [-1.06, 5.35, 29.88], [-1.03, 5.51, 27.79], [-3.11, 5.04, 27.85], [-3.0, 5.34, 25.91], [-1.02, 5.32, 25.81], [1.47, 3.82, 35.85], [-4.15, 9.08, 36.08], [-0.54, 3.41, 34.05], [1.48, 3.82, 33.95], [1.47, 3.82, 31.93], [-0.55, 3.41, 31.93], [-0.68, 3.19, 29.96], [1.41, 3.84, 29.87], [1.39, 3.93, 27.7], [-0.55, 3.38, 27.87], [-0.75, 3.16, 25.87], [1.33, 3.86, 25.63]], "largest_force_eV_per_A": 0.076}, "run_times": ["structure search with the learned potential PET-MAD and D3 (228 atoms): 780 s on 16 vCPUs (AMD EPYC).", "r²SCAN+rVV10 potentials and edges of a bulk crystal in our DFT code (12 atoms): 6 s on 16 vCPUs (AMD EPYC).", "HSE06 band edges of a bulk crystal in our DFT code (12 atoms): 7 s on 16 vCPUs (AMD EPYC).", "r²SCAN+rVV10 relaxation of a slab in our DFT code, 4 runs (108 to 228 atoms): 54 to 2,965 s each on 16 vCPUs (Intel Xeon).", "r²SCAN+rVV10 single point of a slab in our DFT code (228 atoms): 257 s on 60 vCPUs (AMD EPYC).", "r²SCAN+rVV10 single point of a slab in our DFT code, 2 runs (108 to 120 atoms): 136 to 150 s each on 16 vCPUs (Intel Xeon)."]}